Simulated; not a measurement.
{"series": "Wet etching by water, helped by H₃PO₄, with 3 further water molecules: Si–OSiH₃, with OH or OSiH₃ on the centre", "what_changes": "the number of OSiH₃ groups on the centre", "about": "These values are gathered from the members' own records, and the series may have further members that aren't given here. A pair of members is compared in the methods that have both. The methods disagree on it if two put it in opposite orders, each by more than any stated margin, and it's otherwise too close to tell if one is within that margin. Signs are counted likewise. A percentage is null where the mean size is within the margin. Agreement between methods doesn't show that they're right.", "quantities": [{"quantity": "the free-energy barrier at 25 °C, in kJ/mol, as the largest rise from the separate reactants, their complex or an intermediate", "methods_and_checks": ["Each cluster is a free molecule, whose name gives the bond that breaks after a dash, or as atoms 1 and 2 of its SMILES, and one step's rate isn't a film's etch rate. The functionals' values are def2-TZVPD single points by PySCF 2.15.1, in SMD water unless another continuum is named, on B3LYP-D4's structures, which a learned potential proposed, and with B3LYP-D4's vibrations. Any CCSD(T) is Psi4 1.11's DLPNO, with MP2's correction to the basis limit and ωB97M-V's solvation. The separate reactants are the cluster alone, and the etchant with its waters, each at 1 mol/L but for water, which is pure. Every method's barrier is along the path whose top is the lowest found by ωB97M-V, though it may start from a minimum beside that path, and every method's highest free energy is on that same path, which needn't be the lowest by the other methods. These calculations missed their check against measurements. ωB97M-V's barriers are 13 kJ/mol (17%) off on average for molecules in water, and order 49 of 53 clearly different pairs rightly, but its differences are about as far off as the measured ones are large. Against films' etch rates it's 27 kJ/mol (30%) off for Si, Ge and their compounds, and 44 (54%) too low for metals' oxides. It orders only 24 of 35 clear pairs of films rightly, and wrongly makes nitride faster than silica in dilute HF, and Ge slower than Si in H₂O₂.", "Water's own path also runs in such a bath, so a barrier above water's doesn't mean that this etchant slows the step."], "members": [{"member": "Si(OH)₃–OSiH₃", "note": "Associative.", "ωB97M-V": 82.8, "PBE0-D3(BJ)": 79.6, "r²SCAN-D4": 73.4, "LC-ωPBE-D3(BJ)": 83.2, "CCSD(T)": 94.7, "ωB97M-V in C-PCM": 85.5}, {"member": "Si(OSiH₃)(OH)₂–OSiH₃", "note": "Associative.", "ωB97M-V": 87.7, "PBE0-D3(BJ)": 80.7, "r²SCAN-D4": 72.6, "LC-ωPBE-D3(BJ)": 83.3, "ωB97M-V in C-PCM": 90.9}, {"member": "Si(OSiH₃)₂(OH)–OSiH₃", "note": "Associative.", "ωB97M-V": 71.8, "PBE0-D3(BJ)": 67.0, "r²SCAN-D4": 57.1, "LC-ωPBE-D3(BJ)": 66.3, "ωB97M-V in C-PCM": 68.7}, {"member": "Si(OSiH₃)₃–OSiH₃", "note": "Direct.", "ωB97M-V": 99.3, "PBE0-D3(BJ)": 90.5, "r²SCAN-D4": 83.0, "LC-ωPBE-D3(BJ)": 87.7, "ωB97M-V in C-PCM": 106.5}], "agreement": {"margin": 4.0, "all methods": {"on_each_member's_sign": {"agree": 4, "disagree": 0}, "on_each_pair's_order": {"agree": 5, "disagree": 0, "too_close_to_tell": 1}}, "PBE0-D3(BJ) against ωB97M-V": {"on_each_member's_sign": {"agree": 4, "disagree": 0}, "on_each_pair's_order": {"agree": 5, "disagree": 0, "too_close_to_tell": 1}, "mean_difference": -5.95, "mean_absolute_difference_as_percent_of_the_mean_size": 7.0, "mean_absolute_difference_in_changes_between_members_as_percent_of_their_mean_size": 21.7}, "r²SCAN-D4 against ωB97M-V": {"on_each_member's_sign": {"agree": 4, "disagree": 0}, "on_each_pair's_order": {"agree": 5, "disagree": 0, "too_close_to_tell": 1}, "mean_difference": -13.9, "mean_absolute_difference_as_percent_of_the_mean_size": 16.2, "mean_absolute_difference_in_changes_between_members_as_percent_of_their_mean_size": 24.1}, "LC-ωPBE-D3(BJ) against ωB97M-V": {"on_each_member's_sign": {"agree": 4, "disagree": 0}, "on_each_pair's_order": {"agree": 5, "disagree": 0, "too_close_to_tell": 1}, "mean_difference": -5.27, "mean_absolute_difference_as_percent_of_the_mean_size": 6.4, "mean_absolute_difference_in_changes_between_members_as_percent_of_their_mean_size": 42.4}, "ωB97M-V in C-PCM against ωB97M-V": {"on_each_member's_sign": {"agree": 4, "disagree": 0}, "on_each_pair's_order": {"agree": 6, "disagree": 0}, "mean_difference": 2.5, "mean_absolute_difference_as_percent_of_the_mean_size": 4.7, "mean_absolute_difference_in_changes_between_members_as_percent_of_their_mean_size": 35.9}}}, {"quantity": "the path's highest free energy above the separate reactants at 25 °C, in kJ/mol", "methods_and_checks": ["Each cluster is a free molecule, whose name gives the bond that breaks after a dash, or as atoms 1 and 2 of its SMILES, and one step's rate isn't a film's etch rate. The functionals' values are def2-TZVPD single points by PySCF 2.15.1, in SMD water unless another continuum is named, on B3LYP-D4's structures, which a learned potential proposed, and with B3LYP-D4's vibrations. Any CCSD(T) is Psi4 1.11's DLPNO, with MP2's correction to the basis limit and ωB97M-V's solvation. The separate reactants are the cluster alone, and the etchant with its waters, each at 1 mol/L but for water, which is pure. Every method's barrier is along the path whose top is the lowest found by ωB97M-V, though it may start from a minimum beside that path, and every method's highest free energy is on that same path, which needn't be the lowest by the other methods. These calculations missed their check against measurements. ωB97M-V's barriers are 13 kJ/mol (17%) off on average for molecules in water, and order 49 of 53 clearly different pairs rightly, but its differences are about as far off as the measured ones are large. Against films' etch rates it's 27 kJ/mol (30%) off for Si, Ge and their compounds, and 44 (54%) too low for metals' oxides. It orders only 24 of 35 clear pairs of films rightly, and wrongly makes nitride faster than silica in dilute HF, and Ge slower than Si in H₂O₂.", "Water's own path also runs in such a bath, so a barrier above water's doesn't mean that this etchant slows the step."], "members": [{"member": "Si(OH)₃–OSiH₃", "ωB97M-V": 82.8, "PBE0-D3(BJ)": 79.6, "r²SCAN-D4": 73.4, "LC-ωPBE-D3(BJ)": 83.2, "CCSD(T)": 94.7, "ωB97M-V in C-PCM": 85.5}, {"member": "Si(OSiH₃)(OH)₂–OSiH₃", "ωB97M-V": 87.7, "PBE0-D3(BJ)": 80.7, "r²SCAN-D4": 72.6, "LC-ωPBE-D3(BJ)": 83.3, "ωB97M-V in C-PCM": 90.9}, {"member": "Si(OSiH₃)₂(OH)–OSiH₃", "ωB97M-V": 71.8, "PBE0-D3(BJ)": 67.0, "r²SCAN-D4": 57.1, "LC-ωPBE-D3(BJ)": 66.3, "ωB97M-V in C-PCM": 68.7}, {"member": "Si(OSiH₃)₃–OSiH₃", "ωB97M-V": 99.3, "PBE0-D3(BJ)": 90.5, "r²SCAN-D4": 83.0, "LC-ωPBE-D3(BJ)": 87.7, "ωB97M-V in C-PCM": 106.5}], "agreement": {"margin": 4.0, "all methods": {"on_each_member's_sign": {"agree": 4, "disagree": 0}, "on_each_pair's_order": {"agree": 5, "disagree": 0, "too_close_to_tell": 1}}, "PBE0-D3(BJ) against ωB97M-V": {"on_each_member's_sign": {"agree": 4, "disagree": 0}, "on_each_pair's_order": {"agree": 5, "disagree": 0, "too_close_to_tell": 1}, "mean_difference": -5.95, "mean_absolute_difference_as_percent_of_the_mean_size": 7.0, "mean_absolute_difference_in_changes_between_members_as_percent_of_their_mean_size": 21.7}, "r²SCAN-D4 against ωB97M-V": {"on_each_member's_sign": {"agree": 4, "disagree": 0}, "on_each_pair's_order": {"agree": 5, "disagree": 0, "too_close_to_tell": 1}, "mean_difference": -13.9, "mean_absolute_difference_as_percent_of_the_mean_size": 16.2, "mean_absolute_difference_in_changes_between_members_as_percent_of_their_mean_size": 24.1}, "LC-ωPBE-D3(BJ) against ωB97M-V": {"on_each_member's_sign": {"agree": 4, "disagree": 0}, "on_each_pair's_order": {"agree": 5, "disagree": 0, "too_close_to_tell": 1}, "mean_difference": -5.27, "mean_absolute_difference_as_percent_of_the_mean_size": 6.4, "mean_absolute_difference_in_changes_between_members_as_percent_of_their_mean_size": 42.4}, "ωB97M-V in C-PCM against ωB97M-V": {"on_each_member's_sign": {"agree": 4, "disagree": 0}, "on_each_pair's_order": {"agree": 6, "disagree": 0}, "mean_difference": 2.5, "mean_absolute_difference_as_percent_of_the_mean_size": 4.7, "mean_absolute_difference_in_changes_between_members_as_percent_of_their_mean_size": 35.9}}}]}